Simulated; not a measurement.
{"series": "On CaF₂(111), one Ca atom takes one CO after another", "what_changes": "their number", "about": "These values are gathered from the members' own records, and the series may have further members that aren't given here. A pair of members is compared in the methods that have both. The methods disagree on it if two put it in opposite orders, each by more than any stated margin, and it's otherwise too close to tell if one is within that margin. Signs are counted likewise. A percentage is null where the mean size is within the margin. Agreement between methods doesn't show that they're right.", "quantities": [{"quantity": "the energy to take up the last ligand, in eV", "methods_and_checks": ["A model of a step in thermal atomic layer etching. Materials and reagents are varied systematically, so this pair needn't be a known or workable etch. Each value is the energy of its equation's right side less the left, so a large positive one is a very unfavourable step. What isn't in square brackets is a gas. Each gas is the one written molecule, though some would condense or form dimers, as those of Al and Ga do strongly. Plane-wave PAW DFT, with no zero-point terms. Learned potentials proposed the structures, r²SCAN+rVV10 converged them, and any other method is a single point on those. RPBE has no dispersion term, so can put a state that dispersion binds, as it does a large adsorbed molecule, far too high. This sort of step hasn't been checked against measurements on surfaces. With two or more ligands on the atom, one search alone can miss a far lower form. "], "members": [{"member": "1", "note": "[surface] + CO → [Ca with 1 CO].", "r²SCAN+rVV10": -0.25, "HSE06-D3(BJ)": -0.25, "rev-vdW-DF2": -0.21, "RPBE": 0.0, "ωB97M-V": -0.22}, {"member": "2", "note": "[Ca with 1 CO] + CO → [Ca with 2 CO]. With 2 CO, a CO is bound side-on, by its O too. In r²SCAN+rVV10 the last CO's uptake costs energy. Only forms that hold it on this Ca atom were counted, so that state may be a forced one, whose energy includes the cost of opening the site, or a lower form was missed. The bonds that tie the atom to the surface fall from 7 to 4. By a learned potential, the surface with 2 CO on its Ca atom is metastable by about 3.0 eV.", "r²SCAN+rVV10": 2.69, "HSE06-D3(BJ)": 2.78, "rev-vdW-DF2": 2.59, "RPBE": 2.86, "ωB97M-V": 2.91}], "agreement": {"margin": 0.03, "all methods but RPBE": {"on_each_member's_sign": {"agree": 2, "disagree": 0}, "on_each_pair's_order": {"agree": 1, "disagree": 0}}, "all methods": {"on_each_member's_sign": {"agree": 1, "disagree": 0, "too_close_to_tell": 1}, "on_each_pair's_order": {"agree": 1, "disagree": 0}}, "HSE06-D3(BJ) against r²SCAN+rVV10": {"on_each_member's_sign": {"agree": 2, "disagree": 0}, "on_each_pair's_order": {"agree": 1, "disagree": 0}, "mean_difference": 0.045, "mean_absolute_difference_as_percent_of_the_mean_size": 3.1, "mean_absolute_difference_in_changes_between_members_as_percent_of_their_mean_size": 3.1}, "rev-vdW-DF2 against r²SCAN+rVV10": {"on_each_member's_sign": {"agree": 2, "disagree": 0}, "on_each_pair's_order": {"agree": 1, "disagree": 0}, "mean_difference": -0.03, "mean_absolute_difference_as_percent_of_the_mean_size": 4.8, "mean_absolute_difference_in_changes_between_members_as_percent_of_their_mean_size": 4.8}, "ωB97M-V against r²SCAN+rVV10": {"on_each_member's_sign": {"agree": 2, "disagree": 0}, "on_each_pair's_order": {"agree": 1, "disagree": 0}, "mean_difference": 0.125, "mean_absolute_difference_as_percent_of_the_mean_size": 8.5, "mean_absolute_difference_in_changes_between_members_as_percent_of_their_mean_size": 6.5}, "RPBE against r²SCAN+rVV10": {"on_each_member's_sign": {"agree": 1, "disagree": 0, "too_close_to_tell": 1}, "on_each_pair's_order": {"agree": 1, "disagree": 0}, "mean_difference": 0.21, "mean_absolute_difference_as_percent_of_the_mean_size": 14.3, "mean_absolute_difference_in_changes_between_members_as_percent_of_their_mean_size": 2.7}}}, {"quantity": "the energy for the atom to leave with its ligands, in eV", "methods_and_checks": ["A model of a step in thermal atomic layer etching. Materials and reagents are varied systematically, so this pair needn't be a known or workable etch. Each value is the energy of its equation's right side less the left, so a large positive one is a very unfavourable step. What isn't in square brackets is a gas. Each gas is the one written molecule, though some would condense or form dimers, as those of Al and Ga do strongly. Plane-wave PAW DFT, with no zero-point terms. Learned potentials proposed the structures, r²SCAN+rVV10 converged them, and any other method is a single point on those. RPBE has no dispersion term, so can put a state that dispersion binds, as it does a large adsorbed molecule, far too high. This sort of step hasn't been checked against measurements on surfaces. With two or more ligands on the atom, one search alone can miss a far lower form. "], "members": [{"member": "1", "note": "[Ca with 1 CO] → [vacancy] + CaF₂(CO).", "r²SCAN+rVV10": 6.41, "HSE06-D3(BJ)": 6.36, "rev-vdW-DF2": 5.78, "RPBE": 4.5, "ωB97M-V": 6.56}, {"member": "2", "note": "[Ca with 2 CO] → [vacancy] + CaF₂(CO)₂. With 2 CO, a CO is bound side-on, by its O too. In r²SCAN+rVV10 the last CO's uptake costs energy. Only forms that hold it on this Ca atom were counted, so that state may be a forced one, whose energy includes the cost of opening the site, or a lower form was missed. The bonds that tie the atom to the surface fall from 7 to 4. By a learned potential, the surface with 2 CO on its Ca atom is metastable by about 3.0 eV.", "r²SCAN+rVV10": 3.33, "HSE06-D3(BJ)": 3.25, "rev-vdW-DF2": 2.84, "RPBE": 1.4, "ωB97M-V": 3.35}], "agreement": {"margin": 0.03, "all methods but RPBE": {"on_each_member's_sign": {"agree": 2, "disagree": 0}, "on_each_pair's_order": {"agree": 1, "disagree": 0}}, "all methods": {"on_each_member's_sign": {"agree": 2, "disagree": 0}, "on_each_pair's_order": {"agree": 1, "disagree": 0}}, "HSE06-D3(BJ) against r²SCAN+rVV10": {"on_each_member's_sign": {"agree": 2, "disagree": 0}, "on_each_pair's_order": {"agree": 1, "disagree": 0}, "mean_difference": -0.065, "mean_absolute_difference_as_percent_of_the_mean_size": 1.3, "mean_absolute_difference_in_changes_between_members_as_percent_of_their_mean_size": 1.0}, "rev-vdW-DF2 against r²SCAN+rVV10": {"on_each_member's_sign": {"agree": 2, "disagree": 0}, "on_each_pair's_order": {"agree": 1, "disagree": 0}, "mean_difference": -0.56, "mean_absolute_difference_as_percent_of_the_mean_size": 11.5, "mean_absolute_difference_in_changes_between_members_as_percent_of_their_mean_size": 4.5}, "ωB97M-V against r²SCAN+rVV10": {"on_each_member's_sign": {"agree": 2, "disagree": 0}, "on_each_pair's_order": {"agree": 1, "disagree": 0}, "mean_difference": 0.085, "mean_absolute_difference_as_percent_of_the_mean_size": 1.7, "mean_absolute_difference_in_changes_between_members_as_percent_of_their_mean_size": 4.2}, "RPBE against r²SCAN+rVV10": {"on_each_member's_sign": {"agree": 2, "disagree": 0}, "on_each_pair's_order": {"agree": 1, "disagree": 0}, "mean_difference": -1.92, "mean_absolute_difference_as_percent_of_the_mean_size": 39.4, "mean_absolute_difference_in_changes_between_members_as_percent_of_their_mean_size": 0.6}}}, {"quantity": "the energy of the whole removal from this site, in eV", "methods_and_checks": ["A model of a step in thermal atomic layer etching. Materials and reagents are varied systematically, so this pair needn't be a known or workable etch. Each value is the energy of its equation's right side less the left, so a large positive one is a very unfavourable step. What isn't in square brackets is a gas. Each gas is the one written molecule, though some would condense or form dimers, as those of Al and Ga do strongly. Plane-wave PAW DFT, with no zero-point terms. Learned potentials proposed the structures, r²SCAN+rVV10 converged them, and any other method is a single point on those. RPBE has no dispersion term, so can put a state that dispersion binds, as it does a large adsorbed molecule, far too high. This sort of step hasn't been checked against measurements on surfaces. With two or more ligands on the atom, one search alone can miss a far lower form. "], "members": [{"member": "1", "note": "[surface] + CO → [vacancy] + CaF₂(CO).", "r²SCAN+rVV10": 6.16, "HSE06-D3(BJ)": 6.11, "rev-vdW-DF2": 5.57, "RPBE": 4.5, "ωB97M-V": 6.34}, {"member": "2", "note": "[surface] + 2 CO → [vacancy] + CaF₂(CO)₂.", "r²SCAN+rVV10": 5.78, "HSE06-D3(BJ)": 5.77, "rev-vdW-DF2": 5.22, "RPBE": 4.26, "ωB97M-V": 6.03}], "agreement": {"margin": 0.03, "all methods but RPBE": {"on_each_member's_sign": {"agree": 2, "disagree": 0}, "on_each_pair's_order": {"agree": 1, "disagree": 0}}, "all methods": {"on_each_member's_sign": {"agree": 2, "disagree": 0}, "on_each_pair's_order": {"agree": 1, "disagree": 0}}, "HSE06-D3(BJ) against r²SCAN+rVV10": {"on_each_member's_sign": {"agree": 2, "disagree": 0}, "on_each_pair's_order": {"agree": 1, "disagree": 0}, "mean_difference": -0.03, "mean_absolute_difference_as_percent_of_the_mean_size": 0.5, "mean_absolute_difference_in_changes_between_members_as_percent_of_their_mean_size": 10.5}, "rev-vdW-DF2 against r²SCAN+rVV10": {"on_each_member's_sign": {"agree": 2, "disagree": 0}, "on_each_pair's_order": {"agree": 1, "disagree": 0}, "mean_difference": -0.575, "mean_absolute_difference_as_percent_of_the_mean_size": 9.6, "mean_absolute_difference_in_changes_between_members_as_percent_of_their_mean_size": 7.9}, "ωB97M-V against r²SCAN+rVV10": {"on_each_member's_sign": {"agree": 2, "disagree": 0}, "on_each_pair's_order": {"agree": 1, "disagree": 0}, "mean_difference": 0.215, "mean_absolute_difference_as_percent_of_the_mean_size": 3.6, "mean_absolute_difference_in_changes_between_members_as_percent_of_their_mean_size": 18.4}, "RPBE against r²SCAN+rVV10": {"on_each_member's_sign": {"agree": 2, "disagree": 0}, "on_each_pair's_order": {"agree": 1, "disagree": 0}, "mean_difference": -1.59, "mean_absolute_difference_as_percent_of_the_mean_size": 26.6, "mean_absolute_difference_in_changes_between_members_as_percent_of_their_mean_size": 36.8}}}, {"quantity": "the energy of the whole removal from the bulk crystal, in eV", "methods_and_checks": ["A model of a step in thermal atomic layer etching. Materials and reagents are varied systematically, so this pair needn't be a known or workable etch. Each value is the energy of its equation's right side less the left, so a large positive one is a very unfavourable step. What isn't in square brackets is a gas. Each gas is the one written molecule, though some would condense or form dimers, as those of Al and Ga do strongly. Plane-wave PAW DFT, with no zero-point terms. Learned potentials proposed the structures, r²SCAN+rVV10 converged them, and any other method is a single point on those. RPBE has no dispersion term, so can put a state that dispersion binds, as it does a large adsorbed molecule, far too high. This sort of step hasn't been checked against measurements on surfaces. With two or more ligands on the atom, one search alone can miss a far lower form. "], "members": [{"member": "1", "note": "[Ca's share of the crystal] + CO → CaF₂(CO).", "r²SCAN+rVV10": 4.23, "HSE06-D3(BJ)": 4.23, "rev-vdW-DF2": 3.77, "RPBE": 2.95, "ωB97M-V": 4.28}, {"member": "2", "note": "[Ca's share of the crystal] + 2 CO → CaF₂(CO)₂.", "r²SCAN+rVV10": 3.84, "HSE06-D3(BJ)": 3.89, "rev-vdW-DF2": 3.43, "RPBE": 2.71, "ωB97M-V": 3.97}], "agreement": {"margin": 0.03, "all methods but RPBE": {"on_each_member's_sign": {"agree": 2, "disagree": 0}, "on_each_pair's_order": {"agree": 1, "disagree": 0}}, "all methods": {"on_each_member's_sign": {"agree": 2, "disagree": 0}, "on_each_pair's_order": {"agree": 1, "disagree": 0}}, "HSE06-D3(BJ) against r²SCAN+rVV10": {"on_each_member's_sign": {"agree": 2, "disagree": 0}, "on_each_pair's_order": {"agree": 1, "disagree": 0}, "mean_difference": 0.025, "mean_absolute_difference_as_percent_of_the_mean_size": 0.6, "mean_absolute_difference_in_changes_between_members_as_percent_of_their_mean_size": 12.8}, "rev-vdW-DF2 against r²SCAN+rVV10": {"on_each_member's_sign": {"agree": 2, "disagree": 0}, "on_each_pair's_order": {"agree": 1, "disagree": 0}, "mean_difference": -0.435, "mean_absolute_difference_as_percent_of_the_mean_size": 10.8, "mean_absolute_difference_in_changes_between_members_as_percent_of_their_mean_size": 12.8}, "ωB97M-V against r²SCAN+rVV10": {"on_each_member's_sign": {"agree": 2, "disagree": 0}, "on_each_pair's_order": {"agree": 1, "disagree": 0}, "mean_difference": 0.09, "mean_absolute_difference_as_percent_of_the_mean_size": 2.2, "mean_absolute_difference_in_changes_between_members_as_percent_of_their_mean_size": 20.5}, "RPBE against r²SCAN+rVV10": {"on_each_member's_sign": {"agree": 2, "disagree": 0}, "on_each_pair's_order": {"agree": 1, "disagree": 0}, "mean_difference": -1.21, "mean_absolute_difference_as_percent_of_the_mean_size": 29.9, "mean_absolute_difference_in_changes_between_members_as_percent_of_their_mean_size": 38.5}}}]}